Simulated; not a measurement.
{"title": "Electromigration barriers: the W antisite with a vacancy in W5Si3", "crystal": {"formula": "W5Si3", "structure": "W5Si3 type", "space group": "I4/mcm (140)", "r²SCAN conventional cell's edges in Å, and its angles": [9.618, 9.618, 4.94, 90.0, 90.0, 90.0]}, "method": "Plane-wave PAW DFT in our DFT code, in a periodic cell of 128 sites, at the perfect crystal's lattice at 0 K, with no spin–orbit coupling or zero-point energy. The learned potential PET-MAD proposed the starting structures, and gives none of the values. Structures and vibrations are r²SCAN's, without spin, with 0.25 eV of Gaussian smearing and k-points about 0.23 Å⁻¹ apart. Energies are single points on an interpolated mesh that is three times as fine, extrapolated from 0.15 eV of smearing to none, each with a search for lower electronic and magnetic states at 0.33 Å⁻¹. PBEsol and RPBE take those structures, scaled to their own volumes of the crystal. The smooth cutoff's middle is 360 eV in r²SCAN and 360 eV in the others. Each energy is corrected to zero pressure, by r²SCAN's stress and bulk modulus. The vibrations of form 2, form 3 and the saddle of hop 14 were run separately, in 49 minutes on an H100, and aren't among its listed runs.", "lab_check": "This method missed its lab check. The main method differed from the measured values of 12 energies of vacancies' formation and migration by 12% on average; 5 elements' activation energies of self-diffusion by 3% on average; 5 elements' diffusion coefficients at high temperatures by a factor of 6.9 on average (all too low); 7 tracers' activation energies in compounds by 27% on average (5 too high); and 4 tracers' diffusion coefficients in compounds by a factor of 110 on average (all too low). Those are in Al, Co, Cu, Mo, MoSi2, Ni2Si, Ni3Al, NiAl, TiAl and W, and we found no firm value for Ru, Rh or Ir. Only the compounds' tracers were outside our limits. Compounds were taken as exactly stoichiometric, though a slight excess of one element can move their energies by more than these misses.", "our_tests": "In r²SCAN, in five or six crystals of high symmetry, cells of over twice the size moved 24 single defects' formation energies by 2% on average (0.13 eV at most), and 10 vacancies' barriers by 2% (0.08 eV). One of those cells' 9 searches for an interstitial missed its lowest form, by 0.2 eV. Denser k-points moved such energies by under 1% on average, and prefactors by up to threefold. A second search, on another potential, repeated 20 of 20 defects' barriers, and VASP's single points differed on 13 by under 1% on average (0.04 eV at most). A search can still miss a lower form or route. ", "about": "As this defect travels it carries 2 Si atoms the other way and 1 W atom with it. A migration barrier is the highest saddle of the lowest route found on which the defect advances without end, over the lowest form that has the same atoms, which needn't lie on that route. How much it carries depends on its number too, so the activation energy adds its formation energy, with atoms taken from or given to the bulk. That is an effective energy at 300 °C, with the chemical potentials that the bulk's single defects set at the exact composition. Rates are from classical harmonic transition-state theory, with the forms in equilibrium with each other, and are poor for barriers under about 0.15 eV. All methods use r²SCAN's vibrations of all the free atoms, in which any mode under 1.0 THz counts as that, but for a saddle's unstable one. Diffusion is that of a walk on the listed hops. A hop with no prefactor of its own takes that of r²SCAN's limiting one, and a form with no vibrations of its own takes the entropy of r²SCAN's lowest. The walk's count of parallel paths can be threefold off. The temperatures stand for a working chip, an accelerated test and the hottest step in making its wiring, at zero pressure. The current's force isn't calculated here. Lengths are in Å, volumes in Å³, charges in e and moments in μB. Bader charges are rough, and are left out where the program found their basins unstable.", "search": {"about": "The potential tried hops of near atoms of either element into an empty site, and of two in a chain where one alone fell back. The defect had to stay within about 5 Å across, with at most three further misplaced atoms or empty sites. It sought no saddle over 7 eV. r²SCAN screened the likely hops by single points, and refined the lowest routes by climbing-image elastic bands.", "on the potential": {"forms": 566, "elastic bands": 1200}, "in r²SCAN": {"single points": 53, "relaxations": 17, "elastic bands": 19}}, "effective formation energy of its lowest form, eV": {"r²SCAN": 1.24, "PBEsol": 1.47, "RPBE": 0.91, "spread": "0.55 eV, or 46% of their mean size"}, "binding energy of form 1 against its parts far apart (Si vacancy and W on Si's site), in eV, positive if bound": {"r²SCAN": 0.0, "PBEsol": 0.0, "RPBE": 0.0}, "supercell": [[9.6182, -9.6182, 0.0], [-9.6182, -9.6182, 0.0], [9.6182, 0.0, -9.881]], "perfect crystal, in r²SCAN": {"Si": {"mean Bader charge": -0.49, "mean Bader volume": 13.1}, "W": {"mean Bader charge": 0.29, "mean Bader volume": 14.98}}, "forms, with energies over each method's lowest": [{"form": 1, "energy, eV": {"r²SCAN": 0.0, "PBEsol": 0.0, "RPBE": 0.01}, "in r²SCAN": {"parts": [{"part": "Si vacancy", "site's multiplicity and symmetry": "4, 422", "neighbours": {"Si": "1 at 2.37, 1 at 2.39", "W": "2 at 2.53, 5 at 2.54, 1 at 2.56"}, "neighbours in the perfect cell": {"Si": "2 at 2.47", "W": "8 at 2.58"}, "neighbours' mean Bader charges": {"Si": -0.62, "W": 0.29}}, {"part": "W on Si's site", "site's multiplicity and symmetry": "8, m.2m", "neighbours": {"W": "2 at 2.55, 1 at 2.66, 1 at 2.71, 2 at 2.75, 1 at 2.81, 3 at 2.83", "Si": "2 at 3.09"}, "Bader charge": -0.02, "Bader volume": 15.2}], "the parts' distances from each other, from an antisite's lattice site": [3.79], "structure": {"elements, in order": "Si46W81", "positions": [[4.7855, -14.4161, -6.0959], [6.4177, -11.2229, -4.9256], [8.0037, -12.7995, -7.3864], [6.4216, -8.0057, -7.4284], [0.0103, -9.6225, -1.229], [0.0111, -9.6463, -3.6967], [3.1955, -11.2503, -2.4887], [1.6208, -6.421, -2.4689], [3.2045, -8.009, -4.9458], [1.6222, -3.1867, -4.9484], [4.8128, -4.8105, -3.7043], [4.8124, -4.8108, -6.1826], [7.9986, -6.4291, -4.9484], [6.4083, -1.6566, -4.9513], [8.0026, -3.1948, -7.423], [6.4555, -17.5787, -7.2642], [4.8092, -4.81, -8.674], [4.8064, -14.4185, -1.3332], [-1.6238, -6.4251, -0.0719], [6.4223, -11.2356, -0.026], [7.9963, -12.7943, -2.4809], [6.421, -8.0033, -2.456], [9.6163, -9.6176, -1.233], [9.6177, -9.6127, -3.7037], [3.2, -1.6071, -2.451], [1.6238, -16.042, -2.4817], [12.7665, -8.0147, -4.9178], [1.6228, -12.8236, -4.9262], [9.6187, -9.6127, -6.1769], [9.6178, -9.6179, -8.6467], [12.819, -11.2263, -7.4368], [11.2345, -6.4241, -7.3886], [3.1951, -8.0044, 0.0101], [1.6098, -3.1965, 0.0153], [4.8041, -14.4162, -8.6307], [4.8091, -4.8096, -1.2292], [-1.6173, -16.0453, 0.06], [-3.1936, -11.2294, 0.0115], [-1.6157, -12.8126, -2.4622], [-3.1643, -7.9467, -2.5919], [0.0126, -9.6436, -6.1824], [0.0081, -9.6182, -8.6508], [3.1927, -11.2416, -7.3777], [1.6235, -6.4207, -7.4211], [-6.4209, -7.9972, -0.0249], [1.6182, -12.8176, -0.0297], [4.106, -12.2992, -4.9047], [10.3528, -11.7644, -7.4189], [4.8146, -9.6167, -6.1787], [9.6286, -14.4205, -6.1735], [6.9087, -13.6491, -4.9103], [7.4649, -10.3434, -7.4055], [8.8977, -11.7703, -4.9347], [2.1569, -10.3607, -4.9347], [12.2846, -13.6997, -7.4121], [5.5234, -12.2706, -7.4146], [-0.6891, -7.4834, -2.4886], [5.5299, -6.961, -4.9413], [0.0139, -4.7927, -3.7102], [4.8125, -9.6114, -3.7014], [2.1612, -8.8986, -2.4671], [2.6597, -5.5246, -4.9401], [4.0889, -6.9622, -2.4705], [-2.6832, -5.4558, -2.5014], [7.471, -8.8874, -4.9427], [0.7723, -7.504, -4.938], [4.0861, -2.6605, -4.9394], [0.7281, -11.7752, -7.4106], [14.4203, -9.6137, -6.1748], [9.6166, -4.8112, -6.1796], [6.9667, -4.1084, -4.9404], [7.464, -0.7242, -7.4494], [-0.7422, -11.7851, -4.943], [11.7693, -10.3465, -4.9432], [2.656, -13.7157, -7.4182], [5.5334, -2.6577, -7.4105], [4.0905, -12.2756, 0.0093], [0.7325, -2.1434, -2.4654], [4.8043, -9.62, -1.2277], [-0.005, -4.8052, -1.2471], [-2.6604, -4.0812, 0.0178], [7.4571, -10.3424, -2.4741], [-0.733, -2.1513, -0.0083], [2.1588, -10.3543, 0.0041], [2.6672, -4.0798, -2.4663], [5.5033, -12.2978, -2.5079], [8.8847, -7.4666, -2.4634], [5.3613, -16.5722, -4.9147], [-0.0114, -14.4346, -3.7019], [-4.8021, -9.622, -3.7041], [2.1569, -18.5043, -2.4702], [2.6766, -15.1399, -4.9006], [4.1008, -16.5571, -2.4735], [6.9625, -5.535, -2.4637], [-2.1583, -9.0294, -4.9338], [10.3333, -7.4509, -4.9357], [8.8839, -7.4627, -7.4221], [5.5378, -6.9566, -0.0031], [9.6064, -4.8234, -8.6534], [14.4587, -9.5919, -8.6357], [11.7723, -8.8839, -7.4083], [2.6553, -5.5327, -0.0099], [13.7052, -6.9546, -7.4511], [6.9609, -5.537, -7.4157], [7.4646, -8.8838, 0.0037], [0.7352, -7.463, 0.0235], [-5.5365, -12.2704, -0.0082], [0.73, -11.7846, -2.4706], [-4.78, -9.5913, -1.2432], [-0.0093, -14.4418, -1.2286], [-2.6569, -13.6947, -0.0189], [-2.1509, -10.3429, -2.4304], [-0.7267, -11.7737, 0.0115], [-7.4595, -10.3502, -0.0001], [2.6753, -13.7326, -2.5021], [-4.0847, -12.273, -2.4669], [8.9309, -17.0996, -7.3862], [-4.087, -6.954, 0.0012], [9.6147, -14.4246, -8.6358], [4.8027, -9.6185, -8.6516], [2.1636, -8.8932, -7.4196], [2.6604, -15.1442, 0.0064], [4.0897, -6.9599, -7.4103], [6.9336, -15.0954, -7.3891], [-2.1512, -8.8808, -0.0001], [0.7406, -17.0806, -0.0221], [-1.7476, -6.5109, -4.9331]]}}}, {"form": 2, "energy, eV": {"r²SCAN": 0.09, "PBEsol": 0.08, "RPBE": 0.09}, "in r²SCAN": {"parts": [{"part": "Si vacancy", "site's multiplicity and symmetry": "4, 422"}, {"part": "W on Si's site", "site's multiplicity and symmetry": "8, m.2m"}], "the parts' distances from each other, from an antisite's lattice site": [5.15], "its vibrations' entropy over form 1's, with thermal expansion, in k": 0.6, "its share of these defects at 300 °C": 0.24}}, {"form": 3, "energy, eV": {"r²SCAN": 0.12, "PBEsol": 0.15, "RPBE": 0.0}, "in r²SCAN": {"parts": [{"part": "W vacancy", "site's multiplicity and symmetry": "4, -42m"}, {"part": "W on Si's site", "site's multiplicity and symmetry": "8, m.2m"}, {"part": "W on Si's site", "site's multiplicity and symmetry": "8, m.2m"}], "the parts' distances from each other, from an antisite's lattice site": [4.35, 4.68, 3.33], "its vibrations' entropy over form 1's, with thermal expansion, in k": -1.2, "its share of these defects at 300 °C": 0.01}}, {"form": 4, "energy, eV": {"r²SCAN": 0.6, "PBEsol": 0.67, "RPBE": 0.55}, "in r²SCAN": {"parts": [{"part": "W vacancy", "site's multiplicity and symmetry": "4, -42m"}, {"part": "W on Si's site", "site's multiplicity and symmetry": "8, m.2m"}, {"part": "W on Si's site", "site's multiplicity and symmetry": "8, m.2m"}], "the parts' distances from each other, from an antisite's lattice site": [2.6, 2.6, 4.07]}}, {"form": 5, "energy, eV": {"r²SCAN": 0.63, "PBEsol": 0.65, "RPBE": 0.65}, "in r²SCAN": {"parts": [{"part": "Si vacancy", "site's multiplicity and symmetry": "8, m.2m"}, {"part": "W on Si's site", "site's multiplicity and symmetry": "8, m.2m"}], "the parts' distances from each other, from an antisite's lattice site": [5.06]}}, {"form": 6, "energy, eV": {"r²SCAN": 0.71, "PBEsol": 0.73, "RPBE": 0.73}, "in r²SCAN": {"parts": [{"part": "Si vacancy", "site's multiplicity and symmetry": "8, m.2m"}, {"part": "W on Si's site", "site's multiplicity and symmetry": "8, m.2m"}], "the parts' distances from each other, from an antisite's lattice site": [5.06]}}, {"form": 7, "energy, eV": {"r²SCAN": 0.88, "PBEsol": 0.9, "RPBE": 0.89}, "in r²SCAN": {"parts": [{"part": "Si vacancy", "site's multiplicity and symmetry": "8, m.2m"}, {"part": "W on Si's site", "site's multiplicity and symmetry": "8, m.2m"}], "the parts' distances from each other, from an antisite's lattice site": [4.07]}}, {"form": 8, "energy, eV": {"r²SCAN": 0.89, "PBEsol": 0.92, "RPBE": 0.89}, "in r²SCAN": {"parts": [{"part": "Si vacancy", "site's multiplicity and symmetry": "8, m.2m"}, {"part": "W on Si's site", "site's multiplicity and symmetry": "8, m.2m"}], "the parts' distances from each other, from an antisite's lattice site": [3.33]}}, {"form": 9, "energy, eV": {"r²SCAN": 0.91, "PBEsol": 0.93, "RPBE": 0.92}, "in r²SCAN": {"parts": [{"part": "Si vacancy", "site's multiplicity and symmetry": "8, m.2m"}, {"part": "W on Si's site", "site's multiplicity and symmetry": "8, m.2m"}], "the parts' distances from each other, from an antisite's lattice site": [4.94]}}, {"form": 10, "energy, eV": {"r²SCAN": 0.98, "PBEsol": 1.02, "RPBE": 0.91}, "in r²SCAN": {"parts": [{"part": "W vacancy", "site's multiplicity and symmetry": "16, m.."}, {"part": "W on Si's site", "site's multiplicity and symmetry": "8, m.2m"}, {"part": "W on Si's site", "site's multiplicity and symmetry": "8, m.2m"}], "the parts' distances from each other, from an antisite's lattice site": [2.53, 2.83, 3.33]}}, {"form": 11, "energy, eV": {"r²SCAN": 1.11, "PBEsol": 1.14, "RPBE": 1.05}, "in r²SCAN": {"parts": [{"part": "W vacancy", "site's multiplicity and symmetry": "16, m.."}, {"part": "W on Si's site", "site's multiplicity and symmetry": "8, m.2m"}, {"part": "W on Si's site", "site's multiplicity and symmetry": "8, m.2m"}], "the parts' distances from each other, from an antisite's lattice site": [2.56, 2.53, 5.06]}}, {"form": 12, "energy, eV": {"r²SCAN": 1.22, "PBEsol": 1.2, "RPBE": 1.11}, "in r²SCAN": {"parts": [{"part": "W vacancy", "site's multiplicity and symmetry": "16, m.."}, {"part": "W on Si's site", "site's multiplicity and symmetry": "4, 422"}, {"part": "W on Si's site", "site's multiplicity and symmetry": "8, m.2m"}], "the parts' distances from each other, from an antisite's lattice site": [2.58, 2.53, 3.79]}}, {"form": 13, "energy, eV": {"r²SCAN": 1.72, "PBEsol": 1.75, "RPBE": 1.64}, "in r²SCAN": {"parts": [{"part": "W vacancy", "site's multiplicity and symmetry": "16, m.."}, {"part": "W on Si's site", "site's multiplicity and symmetry": "8, m.2m"}, {"part": "W on Si's site", "site's multiplicity and symmetry": "8, m.2m"}], "the parts' distances from each other, from an antisite's lattice site": [2.83, 2.83, 4.94]}}, {"form": 14, "energy, eV": {"r²SCAN": 1.76, "PBEsol": 1.67, "RPBE": 1.56}, "in r²SCAN": {"parts": [{"part": "Si vacancy", "site's multiplicity and symmetry": "4, 422"}, {"part": "Si on W's site", "site's multiplicity and symmetry": "16, m.."}, {"part": "W on Si's site", "site's multiplicity and symmetry": "8, m.2m"}, {"part": "W on Si's site", "site's multiplicity and symmetry": "8, m.2m"}], "the parts' distances from each other, from an antisite's lattice site": [2.58, 3.79, 3.79, 2.56, 2.53, 5.06]}}, {"form": 15, "energy, eV": {"r²SCAN": 1.79, "PBEsol": 1.77, "RPBE": 1.67}, "in r²SCAN": {"parts": [{"part": "Si vacancy", "site's multiplicity and symmetry": "8, m.2m"}, {"part": "W on Si's site", "site's multiplicity and symmetry": "4, 422"}], "the parts' distances from each other, from an antisite's lattice site": [3.79]}}, {"form": 16, "energy, eV": {"r²SCAN": 1.9, "PBEsol": 1.81, "RPBE": 1.7}, "in r²SCAN": {"parts": [{"part": "Si vacancy", "site's multiplicity and symmetry": "8, m.2m"}, {"part": "Si on W's site", "site's multiplicity and symmetry": "16, m.."}, {"part": "W on Si's site", "site's multiplicity and symmetry": "4, 422"}, {"part": "W on Si's site", "site's multiplicity and symmetry": "8, m.2m"}], "the parts' distances from each other, from an antisite's lattice site": [2.56, 3.79, 5.06, 2.58, 2.53, 3.79], "other atoms far off any site, with that distance": [["Si", 0.71]]}}, {"form": 17, "energy, eV": {"r²SCAN": 2.52, "PBEsol": 2.43, "RPBE": 2.22}, "in r²SCAN": {"parts": [{"part": "W vacancy", "site's multiplicity and symmetry": "16, m.."}, {"part": "Si on W's site", "site's multiplicity and symmetry": "16, m.."}, {"part": "W on Si's site", "site's multiplicity and symmetry": "8, m.2m"}, {"part": "W on Si's site", "site's multiplicity and symmetry": "4, 422"}, {"part": "W on Si's site", "site's multiplicity and symmetry": "8, m.2m"}], "the parts' distances from each other, from an antisite's lattice site": [3.21, 2.53, 2.58, 5.42, 2.56, 2.58, 2.53, 3.79, 5.06, 3.79]}}], "hops, with energies likewise": [{"hop": 1, "from form": 1, "to form": 1, "moves": ["Si goes 2.31 Å along about ⟨001⟩, from Si's site to Si's site"], "saddle, eV": {"r²SCAN": 1.36, "PBEsol": 1.26, "RPBE": 1.18}}, {"hop": 2, "from form": 11, "to form": 6, "moves": ["W goes 2.05 Å, from Si's site to W's site"], "saddle, eV": {"r²SCAN": 1.98, "PBEsol": 1.93, "RPBE": 1.89}}, {"hop": 3, "from form": 12, "to form": 16, "moves": ["Si goes 1.66 Å, from Si's site to W's site"], "saddle, eV": {"r²SCAN": 2.03, "PBEsol": 1.89, "RPBE": 1.78}}, {"hop": 4, "from form": 14, "to form": 11, "moves": ["Si goes 2.66 Å, from W's site to Si's site"], "saddle, eV": {"r²SCAN": 2.04, "PBEsol": 1.87, "RPBE": 1.77}}, {"hop": 5, "from form": 12, "to form": 1, "moves": ["W goes 2.03 Å, from Si's site to W's site"], "saddle, eV": {"r²SCAN": 2.19, "PBEsol": 2.09, "RPBE": 1.99}}, {"hop": 6, "from form": 7, "to form": 4, "moves": ["W goes 2.43 Å along about ⟨1-11⟩, from W's site to Si's site"], "saddle, eV": {"r²SCAN": 2.26, "PBEsol": 2.19, "RPBE": 2.08}}, {"hop": 7, "from form": 10, "to form": 8, "moves": ["W goes 2.24 Å, from Si's site to W's site"], "saddle, eV": {"r²SCAN": 2.39, "PBEsol": 2.33, "RPBE": 2.25}}, {"hop": 8, "from form": 5, "to form": 11, "moves": ["W goes 2.15 Å along about ⟨210⟩, from W's site to Si's site"], "saddle, eV": {"r²SCAN": 2.43, "PBEsol": 2.31, "RPBE": 2.26}}, {"hop": 9, "from form": 15, "to form": 12, "moves": ["W goes 2.21 Å, from W's site to Si's site"], "saddle, eV": {"r²SCAN": 2.84, "PBEsol": 2.69, "RPBE": 2.59}}, {"hop": 10, "from form": 8, "to form": 10, "moves": ["W goes 2.73 Å, from W's site to Si's site"], "saddle, eV": {"r²SCAN": 3.2, "PBEsol": 3.07, "RPBE": 2.95}}, {"hop": 11, "from form": 9, "to form": 13, "moves": ["W goes 2.74 Å, from W's site to Si's site"], "saddle, eV": {"r²SCAN": 3.23, "PBEsol": 3.17, "RPBE": 3.02}}, {"hop": 12, "from form": 9, "to form": 8, "moves": ["Si goes 3.18 Å, from Si's site to Si's site"], "saddle, eV": {"r²SCAN": 3.54, "PBEsol": 3.52, "RPBE": 3.26}, "r²SCAN Vineyard prefactor from form 1, THz": 0.81}, {"hop": 13, "from form": 15, "to form": 15, "moves": ["Si goes 3.17 Å, from Si's site to Si's site"], "saddle, eV": {"r²SCAN": 3.57, "PBEsol": 3.58, "RPBE": 3.27}, "r²SCAN Vineyard prefactor from form 1, THz": 0.38}, {"hop": 14, "from form": 6, "to form": 7, "moves": ["Si goes 3.21 Å, from Si's site to Si's site"], "saddle, eV": {"r²SCAN": 3.62, "PBEsol": 3.6, "RPBE": 3.35}, "r²SCAN Vineyard prefactor from form 1, THz": 1.1}, {"hop": 15, "from form": 16, "to form": 17, "moves": ["W goes 2.15 Å, from W's site to Si's site"], "saddle, eV": {"r²SCAN": 3.71, "PBEsol": 3.55, "RPBE": 3.33}}, {"hop": 16, "from form": 17, "to form": 14, "moves": ["W goes 2.53 Å along about ⟨10-1⟩, from Si's site to W's site"], "saddle, eV": {"r²SCAN": 3.81, "PBEsol": 3.62, "RPBE": 3.4}}, {"hop": 17, "from form": 8, "to form": 8, "moves": ["W goes 3.14 Å, from Si's site to Si's site"], "saddle, eV": {"r²SCAN": 4.46, "PBEsol": 4.35, "RPBE": 4.2}}, {"hop": 18, "from form": 1, "to form": 8, "moves": ["Si goes 3.71 Å along about ⟨1-21⟩, from Si's site to Si's site"], "saddle, eV": {"r²SCAN": 5.34, "PBEsol": 5.28, "RPBE": 4.89}, "r²SCAN Vineyard prefactor from form 1, THz": 5.5}], "directions": {"in the basal plane": {"the hops in one period of r²SCAN's route, each in some orientation and sense": [18, 18, 5, 3, 15, 16, 4, 2, 14, 6, 6, 14, 2, 4, 16, 15, 3, 9, 13, 9, 3, 15, 16, 4, 2, 14, 6, 6, 14, 2, 4, 16, 15, 3, 5], "limiting hop": {"r²SCAN": 18, "PBEsol": 18, "RPBE": 18}, "migration barrier, eV": {"r²SCAN": 5.34, "PBEsol": 5.28, "RPBE": 4.89, "spread": "0.46 eV, or 9% of their mean size"}, "activation energy, with its formation, eV": {"r²SCAN": 6.59, "PBEsol": 6.75, "RPBE": 5.8, "spread": "0.95 eV, or 15% of their mean size"}, "r²SCAN migration volume": 12.4, "rates": {"r²SCAN unstable mode, i THz": 6.6, "r²SCAN Vineyard prefactor from form 1, in the fixed cell, THz": 5.5, "prefactor with thermal expansion, as used, THz": 1400.0, "prefactor in a method with another limiting hop or lowest form, from r²SCAN's vibrations of those, with thermal expansion, as used, THz": {"RPBE": 4600.0}, "log10 of the passages over one such saddle each way, per second, over the number of defects in the lowest form": {"100 °C": {"r²SCAN": -57.0, "PBEsol": -56.2, "RPBE": -50.4, "spread": 6.6}, "300 °C": {"r²SCAN": -31.8, "PBEsol": -31.3, "RPBE": -27.3, "spread": 4.5}, "400 °C": {"r²SCAN": -24.9, "PBEsol": -24.4, "RPBE": -20.9, "spread": 4.0}}}, "log10 of the defect's own diffusion coefficient at 300 °C, in cm²/s": {"r²SCAN": -47.2, "PBEsol": -46.7, "RPBE": -43.2}, "limiting saddle, in r²SCAN": {"moving atoms": [{"element": "Si", "off the straight line": 0.33, "neighbours": {"W": "1 at 2.21, 1 at 2.24, 1 at 2.33, 1 at 2.49", "Si": "1 at 2.62"}, "Bader charge": 0.52, "Bader volume": 12.1}], "structure": {"elements, in order": "Si46W81", "positions": [[4.7864, -14.4339, -6.1059], [6.4163, -11.2053, -4.9338], [7.9943, -12.8218, -7.383], [6.4187, -8.021, -7.436], [-0.0137, -9.6246, -1.2337], [-0.0279, -9.6319, -3.6877], [3.2057, -11.2697, -2.4921], [1.6097, -6.4154, -2.4498], [3.1745, -8.0048, -4.9399], [1.6372, -3.1885, -4.9923], [4.818, -4.8113, -3.7085], [4.8082, -4.8203, -6.182], [7.9796, -6.4161, -4.9368], [6.4093, -1.6461, -4.9903], [8.0148, -3.2001, -7.367], [6.4416, -17.6456, -7.4484], [4.8126, -4.8335, -8.6832], [4.8673, -14.4902, -1.3682], [-1.5852, -6.4363, 0.0236], [6.4326, -11.218, -0.039], [8.0902, -12.6232, -2.5684], [6.3948, -7.9737, -2.4734], [9.5988, -9.6271, -1.2104], [9.5951, -9.6248, -3.7146], [3.2589, -1.575, -2.4576], [1.5488, -16.0286, -2.4796], [12.6683, -8.07, -4.816], [1.6387, -12.8272, -4.9125], [9.6147, -9.6205, -6.19], [9.6124, -9.6203, -8.6559], [12.7896, -11.2767, -7.4954], [11.2088, -6.4399, -7.3773], [3.1904, -8.0242, -0.0576], [1.6629, -3.1589, 0.0993], [4.8173, -14.4131, -8.6366], [4.8166, -4.8048, -1.2328], [-1.6189, -16.0426, 0.0435], [-3.1856, -11.2302, 0.0059], [-1.6174, -12.7712, -2.4544], [-3.7924, -6.2406, -3.3858], [-0.0127, -9.6287, -6.1602], [0.0053, -9.6126, -8.6277], [3.1965, -11.2513, -7.3548], [1.6157, -6.4357, -7.4121], [-6.4359, -8.0074, 0.0587], [1.6252, -12.8323, -0.0352], [4.1267, -12.3235, -4.8856], [10.3327, -11.7838, -7.4373], [4.8, -9.6153, -6.1841], [9.6277, -14.4388, -6.1606], [6.9314, -13.6158, -4.9132], [7.4685, -10.3575, -7.394], [8.9079, -11.7698, -4.9523], [2.1515, -10.3596, -4.9223], [12.28, -13.7338, -7.4191], [5.5296, -12.2704, -7.3976], [-0.7237, -7.4578, -2.4568], [5.515, -6.9701, -4.9404], [0.0787, -4.7524, -3.6868], [4.8014, -9.6107, -3.7129], [2.1394, -8.9026, -2.479], [2.662, -5.5271, -4.9343], [4.0623, -6.9567, -2.4773], [-2.2768, -5.2115, -2.1553], [7.4627, -8.8765, -4.9543], [0.7102, -7.488, -4.9147], [4.095, -2.6653, -4.9388], [0.7353, -11.7615, -7.3798], [14.3538, -9.6723, -6.2092], [9.6304, -4.8169, -6.1526], [6.9608, -4.0921, -4.9379], [7.4639, -0.7471, -7.4364], [-0.738, -11.7772, -4.9328], [11.7522, -10.3688, -4.9659], [2.6617, -13.7235, -7.4017], [5.5222, -2.677, -7.41], [4.1012, -12.311, -0.0181], [0.7998, -2.1154, -2.4508], [4.8029, -9.6327, -1.2533], [0.1068, -4.7082, -1.1985], [-2.6331, -4.0216, 0.1499], [7.4379, -10.2752, -2.4733], [-0.6948, -2.1355, 0.0318], [2.1435, -10.3736, -0.0223], [2.7055, -4.0492, -2.4727], [5.5486, -12.3203, -2.4814], [8.8658, -7.4813, -2.4576], [5.2101, -16.7866, -5.3304], [-0.0254, -14.4158, -3.6909], [-4.748, -9.5889, -3.711], [2.0888, -18.5571, -2.4483], [2.6802, -15.1798, -4.9302], [3.9031, -16.6993, -2.3773], [6.9716, -5.5116, -2.4688], [-2.203, -9.0022, -4.9168], [10.2833, -7.4597, -4.9355], [8.881, -7.4713, -7.4137], [5.5484, -6.961, -0.0374], [9.6382, -4.8087, -8.6207], [14.418, -9.6415, -8.6685], [11.7533, -8.9211, -7.4426], [2.669, -5.5221, -0.0149], [13.6246, -6.9759, -7.6096], [6.9618, -5.5588, -7.3905], [7.4645, -8.8823, 0.0015], [0.7483, -7.4653, 0.015], [-5.5066, -12.2567, 0.0031], [0.7289, -11.7849, -2.4726], [-4.7318, -9.5408, -1.2566], [-0.0216, -14.4243, -1.2199], [-2.6523, -13.6961, -0.0099], [-2.2313, -10.2565, -2.4516], [-0.7265, -11.7738, 0.0045], [-7.4498, -10.3322, 0.0184], [2.7074, -13.7531, -2.5124], [-4.0708, -12.2744, -2.463], [8.9133, -17.0992, -7.3769], [-4.0874, -6.9861, -0.0009], [9.6115, -14.4346, -8.6299], [4.8054, -9.6346, -8.6553], [2.1549, -8.9015, -7.3911], [2.6605, -15.1583, -0.007], [4.0872, -6.9675, -7.4136], [6.9377, -15.1371, -7.3758], [-2.1547, -8.903, -0.0006], [0.7162, -17.0824, -0.0113], [-1.791, -6.4516, -4.8474]]}}}, "along c": {"the hops in one period of r²SCAN's route, each in some orientation and sense": [12, 10, 7, 12, 11, 11, 12, 10, 7, 12, 11, 11], "limiting hop": {"r²SCAN": 12, "PBEsol": 12, "RPBE": 12}, "migration barrier, eV": {"r²SCAN": 3.54, "PBEsol": 3.52, "RPBE": 3.26, "spread": "0.28 eV, or 8% of their mean size"}, "form 1 isn't on this route, whose barrier from its own lowest form is, in eV": {"r²SCAN": 2.66, "PBEsol": 2.6, "RPBE": 2.38}, "activation energy, with its formation, eV": {"r²SCAN": 4.78, "PBEsol": 4.98, "RPBE": 4.18, "spread": "0.80 eV, or 17% of their mean size"}, "r²SCAN migration volume": 8.3, "rates": {"r²SCAN unstable mode, i THz": 6.7, "r²SCAN Vineyard prefactor from form 1, in the fixed cell, THz": 0.81, "modes too soft to be harmonic, which count as 1.0 THz, with a slightly unstable one negative": [0.9], "prefactor with thermal expansion, as used, THz": 34.0, "prefactor in a method with another limiting hop or lowest form, from r²SCAN's vibrations of those, with thermal expansion, as used, THz": {"RPBE": 110.0}, "log10 of the passages over one such saddle each way, per second, over the number of defects in the lowest form": {"100 °C": {"r²SCAN": -34.3, "PBEsol": -34.0, "RPBE": -30.0, "spread": 4.3}, "300 °C": {"r²SCAN": -17.6, "PBEsol": -17.4, "RPBE": -14.7, "spread": 2.9}, "400 °C": {"r²SCAN": -13.0, "PBEsol": -12.8, "RPBE": -10.4, "spread": 2.6}}}, "log10 of the defect's own diffusion coefficient at 300 °C, in cm²/s": {"r²SCAN": -33.3, "PBEsol": -33.3, "RPBE": -30.7}, "limiting saddle, in r²SCAN": {"moving atoms": [{"element": "Si", "off the straight line": 0.06, "neighbours": {"W": "4 at 2.35"}, "Bader charge": -0.03, "Bader volume": 14.3}], "structure": {"elements, in order": "Si46W81", "positions": [[4.7648, -14.4238, -3.7167], [4.7801, -14.4275, -6.1968], [6.4214, -11.2035, -4.917], [8.0087, -12.808, -7.4303], [6.425, -8.0023, -7.4619], [-0.0111, -9.5961, -1.2316], [0.0036, -9.6626, -3.7167], [3.192, -11.2352, -2.4681], [1.6728, -6.3919, -2.4725], [3.224, -8.0059, -4.917], [1.646, -3.163, -4.965], [4.8115, -4.8052, -3.698], [4.8205, -4.8023, -6.1626], [8.0077, -6.4196, -4.9612], [6.4189, -1.648, -4.9365], [7.9924, -3.1948, -7.4126], [6.4584, -17.5871, -7.2769], [4.8216, -4.7851, -8.6272], [4.831, -14.4382, -1.2316], [6.4175, -11.2647, -0.0049], [8.0352, -12.7549, -2.4729], [6.426, -8.0015, -2.4633], [9.6166, -9.6187, -1.234], [9.6221, -9.6158, -3.6979], [3.2447, -1.5645, -2.4692], [1.6403, -16.0383, -2.463], [12.7794, -8.0084, -4.9365], [1.6113, -12.8161, -4.9262], [9.625, -9.6068, -6.1625], [9.6423, -9.6058, -8.6271], [12.8201, -11.2254, -7.4338], [11.2325, -6.4349, -7.4127], [3.1625, -8.0097, -0.0048], [1.5547, -3.2543, -0.0035], [4.8003, -14.4177, -8.6585], [4.8087, -4.8108, -1.234], [-1.6214, -16.0488, 0.039], [-3.2314, -11.288, 0.0024], [-1.611, -12.7869, -2.4629], [-2.4103, -7.2208, -1.2664], [-0.0001, -9.6472, -6.1969], [0.0097, -9.6271, -8.6585], [3.1755, -11.2519, -7.3664], [1.6194, -6.4185, -7.4304], [-6.4785, -8.0404, 0.0025], [1.6142, -12.8131, -0.008], [4.0808, -12.2767, -4.9436], [10.3514, -11.7526, -7.4148], [4.8215, -9.6058, -6.1756], [9.6542, -14.3914, -6.1862], [6.9216, -13.6142, -5.0206], [7.4739, -10.3704, -7.331], [8.9178, -11.7628, -4.9336], [2.1507, -10.3465, -4.9437], [12.293, -13.6942, -7.4148], [5.5111, -12.2674, -7.4181], [-0.539, -7.4591, -2.6618], [5.5492, -6.957, -4.9274], [0.0419, -4.7674, -3.7167], [4.8128, -9.6145, -3.6939], [2.1505, -8.8903, -2.4837], [2.6646, -5.5094, -4.9338], [4.0983, -6.9654, -2.4615], [-2.6504, -5.3487, -2.6609], [7.4703, -8.8782, -4.9273], [0.8132, -7.5057, -5.021], [4.1016, -2.6376, -4.9295], [0.7064, -11.7964, -7.4241], [14.4308, -9.6148, -6.163], [9.6177, -4.8096, -6.1887], [6.9658, -4.101, -4.9242], [7.4669, -0.7182, -7.4541], [-0.743, -11.7842, -4.9467], [11.7897, -10.3257, -4.9294], [2.6309, -13.7209, -7.4241], [5.5382, -2.6475, -7.404], [4.0845, -12.2781, -0.0015], [0.7582, -2.1418, -2.4556], [4.8096, -9.6176, -1.2208], [-0.0935, -4.9026, -1.2382], [-2.5993, -4.1497, 0.0106], [7.4619, -10.3293, -2.4614], [-0.7415, -2.1602, -0.0056], [2.1491, -10.3427, -0.0016], [2.6674, -4.0508, -2.4556], [5.5369, -12.2767, -2.4835], [8.8927, -7.4585, -2.466], [5.4111, -16.5883, -4.9224], [-0.0041, -14.4314, -3.7062], [-4.7219, -9.531, -3.6813], [2.1548, -18.4983, -2.4619], [2.6432, -15.1703, -4.9466], [4.1425, -16.6328, -2.4411], [6.9688, -5.5346, -2.4661], [-2.161, -9.0163, -4.9224], [10.3262, -7.4615, -4.9242], [8.8999, -7.459, -7.4084], [5.5324, -6.9671, -0.0041], [9.5207, -4.9066, -8.6724], [14.4519, -9.5936, -8.632], [11.7798, -8.889, -7.404], [2.649, -5.5505, -0.0056], [13.7091, -6.9604, -7.4541], [6.9684, -5.5273, -7.4084], [7.4602, -8.8949, -0.0042], [0.6593, -7.4086, 0.0106], [-5.5741, -12.2812, -0.0133], [0.7158, -11.7646, -2.4594], [-4.7313, -9.5404, -1.2448], [-0.0082, -14.4356, -1.2378], [-2.6495, -13.7026, -0.029], [-2.2054, -10.2847, -2.4411], [-0.7272, -11.7624, 0.0178], [-7.4721, -10.3831, -0.0133], [2.6626, -13.7115, -2.4595], [-4.071, -12.2726, -2.462], [8.936, -17.1044, -7.4173], [-4.268, -6.9743, 0.1493], [9.6167, -14.4289, -8.6483], [4.7783, -9.6492, -8.6396], [2.16, -8.9163, -7.4182], [2.6648, -15.1545, 0.0177], [4.057, -6.9534, -7.3314], [6.9412, -15.1095, -7.4172], [-2.1654, -9.0777, 0.1502], [0.7249, -17.0769, -0.029], [-1.6955, -6.5045, -4.9893]]}}}}, "for reference, copper's vacancy, calculated alike": {"migration barrier, eV": {"r²SCAN": 0.81, "PBEsol": 0.82, "RPBE": 0.69}, "activation energy, with its formation, eV": {"r²SCAN": 1.96, "PBEsol": 2.07, "RPBE": 1.68}}, "doubts": ["Some of these results are doubtful; see the notes after them."], "notes_on_the_results": {"doubts": ["The potential's search left paths untried or unsettled that might be lower."]}, "run_times": ["r²SCAN relaxation of the crystal, and its stresses in each functional, in our DFT code (16 atoms): 306 s on 16 vCPUs (AMD EPYC).", "r²SCAN relaxation in our DFT code (128 atoms): 7 s on one H200.", "r²SCAN single point, with a search for lower electronic states, in our DFT code (128 atoms): 20 s on one H200.", "PBEsol single point, with a search for lower electronic states, in our DFT code (128 atoms): 13 s on one H200.", "RPBE single point, with a search for lower electronic states, in our DFT code (128 atoms): 14 s on one H200.", "r²SCAN vibrations in our DFT code, 2 runs (128 atoms): 17 to 18 s each on one H200.", "search for forms and paths on a learned potential (127 atoms): 6,742 s on 16 vCPUs (AMD EPYC).", "r²SCAN single points on proposed structures in our DFT code, 10 runs (127 atoms): 10 to 24 s each on one H100.", "r²SCAN relaxation in our DFT code, 15 runs (127 atoms): 9 to 19 s each on one H100.", "r²SCAN climbing-image elastic band in our DFT code, 15 runs (127 atoms): 25 to 42 s each on one H100.", "r²SCAN relaxation in our DFT code, 2 runs (127 atoms): 61 to 85 s each on 16 vCPUs (AMD EPYC, Intel Xeon).", "r²SCAN climbing-image elastic band in our DFT code, 4 runs (127 atoms): 324 to 720 s each on 16 vCPUs (AMD EPYC, Intel Xeon).", "r²SCAN single point, with a search for lower electronic states, in our DFT code, 29 runs (127 atoms): 311 to 1,924 s each on 16 vCPUs (AMD EPYC, Intel Xeon, Intel Xeon 6975P-C).", "PBEsol single point, with a search for lower electronic states, in our DFT code, 29 runs (127 atoms): 166 to 928 s each on 16 vCPUs (AMD EPYC, Intel Xeon).", "RPBE single point, with a search for lower electronic states, in our DFT code, 29 runs (127 atoms): 160 to 699 s each on 16 vCPUs (AMD EPYC, Intel Xeon, Intel Xeon 6975P-C).", "r²SCAN vibrations, for some of the atoms, in our DFT code, 14 runs (127 atoms): 134 to 161 s each on one H100.", "r²SCAN vibrations, for some of the atoms, in our DFT code, 20 runs (127 atoms): 2,938 to 13,356 s each on 16 vCPUs (AMD EPYC, Intel Xeon, Intel Xeon 6975P-C, Intel Xeon Platinum 8488C).", "search for forms and paths on a learned potential (127 atoms): 3,300 s on 32 vCPUs (Intel Xeon).", "r²SCAN single point, with a search for lower electronic states, in our DFT code, 7 runs (127 atoms): 21 to 26 s each on one H100.", "PBEsol single point, with a search for lower electronic states, in our DFT code, 7 runs (127 atoms): 15 to 21 s each on one H100.", "RPBE single point, with a search for lower electronic states, in our DFT code, 7 runs (127 atoms): 16 to 21 s each on one H100."]}